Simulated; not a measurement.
{"series": "Adsorption of the compounds SiX4 on fluorinated anatase TiO₂(101), with 5.2 terminal F and 5.2 bridging F per nm²", "what_changes": "the ligands", "about": "These values are gathered from the members' own records, and the series may have further members that aren't given here. A pair of members is compared in the methods that have both. The methods disagree on it if two put it in opposite orders, each by more than any stated margin, and it's otherwise too close to tell if one is within that margin. Signs are counted likewise. A percentage is null where the mean size is within the margin. Agreement between methods doesn't show that they're right.", "quantities": [{"quantity": "adsorption energy, in eV", "methods_and_checks": ["Plane-wave PAW DFT, with one adsorbate in a periodic slab's cell. A learned potential proposed the poses, r²SCAN+rVV10 relaxed the best, and the other functionals took its lowest structure, which they relaxed again on metals and left as it was elsewhere, so another form may be lower in them. Each value is for the lowest structure found in which the adsorbate stays whole, counted from the clean slab and the free adsorbate, and is negative for binding. A member that reacted in every start, or in effect in its lowest structure, is missing. Reactions weren't searched for and no barrier was calculated, so a member with no remark on a lower product may be only metastable too. Members can also differ in their cell, as each one's coverage shows, and unlike surfaces in their slab's thickness and in how fully they're ended."], "members": [{"member": "SiH4", "note": "0.9 per nm²; no bond to the surface; its class is unchecked against measurements", "r²SCAN+rVV10": -0.19, "rev-vdW-DF2": -0.15, "RPBE-D3": -0.2, "HSE06-D3": -0.26, "ωB97M-V": -0.2}, {"member": "SiF4", "note": "0.9 per nm²; no bond to the surface; its class is unchecked against measurements", "r²SCAN+rVV10": -0.3, "rev-vdW-DF2": -0.18, "RPBE-D3": -0.21, "HSE06-D3": -0.29, "ωB97M-V": -0.26}, {"member": "SiCl4", "note": "0.9 per nm²; no bond to the surface; its class is unchecked against measurements", "r²SCAN+rVV10": -0.36, "rev-vdW-DF2": -0.27, "RPBE-D3": -0.34, "HSE06-D3": -0.49, "ωB97M-V": -0.37}, {"member": "SiMe4", "note": "0.9 per nm²; no bond to the surface; its class is unchecked against measurements", "r²SCAN+rVV10": -0.35, "rev-vdW-DF2": -0.29, "RPBE-D3": -0.38, "HSE06-D3": -0.45, "ωB97M-V": -0.36}, {"member": "Si(OEt)4", "note": "0.9 per nm²; no bond to the surface; its class is unchecked against measurements; its own record has a doubt", "r²SCAN+rVV10": -0.64, "rev-vdW-DF2": -0.5, "RPBE-D3": -0.62, "HSE06-D3": -0.75}], "agreement": {"margin": 0.05, "all methods": {"on_each_member's_sign": {"agree": 5, "disagree": 0}, "on_each_pair's_order": {"agree": 7, "disagree": 0, "too_close_to_tell": 3}}, "rev-vdW-DF2 against r²SCAN+rVV10": {"on_each_member's_sign": {"agree": 5, "disagree": 0}, "on_each_pair's_order": {"agree": 7, "disagree": 0, "too_close_to_tell": 3}, "mean_difference": 0.09, "mean_absolute_difference_as_percent_of_the_mean_size": 24.5, "mean_absolute_difference_in_changes_between_members_as_percent_of_their_mean_size": 27.1}, "RPBE-D3 against r²SCAN+rVV10": {"on_each_member's_sign": {"agree": 5, "disagree": 0}, "on_each_pair's_order": {"agree": 7, "disagree": 0, "too_close_to_tell": 3}, "mean_difference": 0.018, "mean_absolute_difference_as_percent_of_the_mean_size": 9.2, "mean_absolute_difference_in_changes_between_members_as_percent_of_their_mean_size": 28.1}, "HSE06-D3 against r²SCAN+rVV10": {"on_each_member's_sign": {"agree": 5, "disagree": 0}, "on_each_pair's_order": {"agree": 7, "disagree": 0, "too_close_to_tell": 3}, "mean_difference": -0.08, "mean_absolute_difference_as_percent_of_the_mean_size": 22.8, "mean_absolute_difference_in_changes_between_members_as_percent_of_their_mean_size": 33.3}, "ωB97M-V against r²SCAN+rVV10": {"on_each_member's_sign": {"agree": 4, "disagree": 0}, "on_each_pair's_order": {"agree": 4, "disagree": 0, "too_close_to_tell": 2}, "mean_difference": 0.0025, "mean_absolute_difference_as_percent_of_the_mean_size": 5.8, "mean_absolute_difference_in_changes_between_members_as_percent_of_their_mean_size": 26.8}}}]}